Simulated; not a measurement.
{"material": "Pm-3m FeCo(110) on P4/nmm SrTiN₂(001)", "family": "metals on semiconductors and insulators", "design": {"substrate": "SrTiN2", "film": "FeCo", "fit": 1}, "method": "One abrupt interface between two stoichiometric slabs in vacuum, at 0 K, with the film strained to the substrate. Each crystal was relaxed beforehand in r²SCAN+rVV10 in VASP. The learned potential PET-MAD ranked its faces and endings, and with D3 chose the arrangement, and but for a ferromagnet set the film's thinning and inner displacements and each slab's far face, which DFT holds as they are. r²SCAN+rVV10 in our DFT code (PAW, 480 eV, dipole correction) relaxed up to 6 Å on each side of the interface, and the same atoms of each slab alone, for up to three pairs of endings. The values are those of the pair with the highest work of separation less what its two cuts cost in the potential. Band edges are those of the unstrained bulk crystals in HSE06, plus any spin–orbit shift from r²SCAN in VASP, lined up by the atoms' potentials in each slab's middle, and followed to the interface along any field there.", "check_against_measurements": {"summary": "The barriers were compared with published measurements on 249 pairs, whatever face was measured and with a pair's two barriers related by its measured gap, and were 0.45 eV off for electrons and 0.53 for holes (root mean square), with the largest misses on wide gaps. Their differences between two substrates under one metal beat predicting none, though for electrons only narrowly without the gaps of over 5 eV, but those between two metals on one substrate didn't: they were 0.44 eV off against 0.38, though 70% of those measured at 0.2 eV or more had the right sign. The works were compared with those of 62 pairs, mostly from liquid drops on ceramics or glass and then raised by 28% (the median by which the solid metals' calculated surface energies exceed their liquids' measured surface tensions), and were 0.76 J/m² too high on average, most of all on nitrides, SiC and diamond, and their differences were worse than predicting none (1.04 against 0.54 J/m²). The dipole is unchecked. Where two metals' barriers were calculated to differ by 0.65 eV or more, the measured difference was typically a third of that, so a ranking of metals is the calculation's, and may not hold in real contacts. The 25 electron barriers that were calculated at 0.6 eV or less, with 1.5 eV or more for holes, were 0.5 eV too low on average. About a fifth of the library was added after this comparison: most of its magnets, ordered alloys and semimetals, every crystal of over 24 atoms, and those with Pr, Nd or a noble gas. Eleven electron barriers with those metals, seven of them Cr's, were then 0.77 eV off, or 0.43 without Cr on BN, which was 2.2 eV too low. Three more were stopped unfinished.", "properties": {"electron barrier": {"bar": "missed, with an error in a change of substrate of 0.63 eV, against a bar of 0.40 and 1.31 for predicting no change", "least_change_taken_as_resolved": "0.65 eV"}, "hole barrier": {"bar": "missed, with an error in a change of substrate of 0.80 eV, against a bar of 0.40 and 1.71 for predicting no change", "least_change_taken_as_resolved": "0.8 eV"}}, "failed": {"a barrier's change between two metals on one substrate": "an error of 0.44 eV, against a bar of 0.40 and 0.38 for predicting no change", "work of separation": "an error in a change of 1.04 J/m², against a bar of 0.45 and 0.54 for predicting no change"}}, "known_limit": "Against measurements of liquid metals on crystals with a gap, this method's works of separation did worse than predicting no change. They are those of ideal, clean faces, and can be many times the measured ones, above all on diamond, SiC and nitrides.", "warnings": ["Nothing tests whether the two crystals would react, or whether this interface could be grown. Other faces, endings or oxygen contents can give very different values."], "substrate": {"formula": "SrTiN2", "space_group": "P4/nmm", "lattice_lengths_A": [3.877, 3.877, 7.692], "face": "(001)", "cells_in_the_ending": 1, "outer_planes_before_relaxing": "SrN, Ti at 1.9 Å, N₂ at 2.6 Å", "hse06_gap_eV": 1.92, "spin_orbit_coupling_included": true, "bare_ionisation_energy_eV": 3.21, "bare_electron_affinity_eV": 1.29}, "film": {"formula": "FeCo", "space_group": "Pm-3m", "lattice_lengths_A": [2.828, 2.828, 2.828], "face": "(110)", "cells_in_the_ending": 1, "outer_planes_before_relaxing": "FeCo, FeCo at 2.0 Å", "bare_work_function_eV": 5.03}, "fit": "4 cells of FeCo(110) on 3 of SrTiN₂(001), with [001] along [110], in 45.1 Å² and 120 atoms; the film is strained by +2.8% and −3.1% in the plane and +0.1% along its normal", "values": {"electron_barrier_eV": 0.48, "hole_barrier_eV": 1.43, "work_of_separation_J_per_m2": 1.21, "shortest_distance_across_A": 1.97, "interface_dipole_eV": 3.26}, "standard_errors": {}, "definitions": {"electron_barrier_eV": "The substrate's conduction edge less the Fermi level.", "hole_barrier_eV": "The Fermi level less the substrate's valence edge.", "work_of_separation_J_per_m2": "The energy to part the interface into two relaxed slabs, with the film still strained.", "shortest_distance_across_A": "The shortest distance between an atom of the substrate and one of the film.", "interface_dipole_eV": "How far joining raises the film's levels against the substrate's, from where a common vacuum level puts them."}, "search": ["the learned potential PET-MAD, with D3's dispersion, relaxed 32 placings, and has a work of separation of 0.96 J/m² for this one", "SrTiN₂ ends, before relaxing and in one cell of its face, in SrN, Ti at 1.9 Å, N₂ at 2.6 Å", "FeCo ends, before relaxing and in one cell of its face, in FeCo, FeCo at 2.0 Å", "the potential has no spin, and was given Cr in place of Fe and Ni in place of Co", "in the search, ferromagnetic FeCo kept its bulk's structure throughout"], "other_endings": [], "bonding": "shortest distance across 1.97 Å (Fe–N, the film's atom first); contacts within 1.17 times their covalent radii and 0.7 Å of both atoms' shortest: Fe–N 2.2 per nm² at 1.97 Å, Fe–Sr 6.7 per nm² at 2.87–3.17 Å, Co–Sr 8.9 per nm² at 3.15–3.28 Å", "structure": {"cell_A": [[3.877, 3.877, 0.0], [-7.754, 3.877, 0.0], [0.0, 0.0, 48.0]], "symbols": "Sr N Ti N N Ti N Sr Sr N Ti N N Ti N Sr Sr N Ti N N Ti N Sr Sr N Ti N N Ti N Sr Sr N Ti N N Ti N Sr Sr N Ti N N Ti N Sr Sr N Ti N N Ti N Sr Sr N Ti N N Ti N Sr Sr N Ti N N Ti N Sr Fe Co Fe Co Fe Co Fe Co Fe Co Fe Co Fe Co Fe Co Fe Co Fe Co Fe Co Fe Co Fe Co Fe Co Fe Co Fe Co Fe Co Fe Co Fe Co Fe Co Fe Co Fe Co Fe Co Fe Co", "substrate_atoms": 72, "positions_from_the_learned_potential_A": [[-3.87, 5.82, 7.13], [-1.93, 3.88, 7.29], [-1.94, 3.88, 9.11], [-3.88, 3.88, 9.77], [-1.94, 5.82, 9.77], [-3.88, 5.82, 10.42], [-3.88, 5.82, 12.25], [-1.94, 3.88, 12.36], [-3.88, 5.82, 14.85], [-1.94, 3.88, 14.96], [-1.94, 3.88, 16.78], [-3.88, 3.88, 17.45], [-1.94, 5.82, 17.45], [-3.88, 5.82, 18.12], [-3.88, 5.82, 19.95], [-1.94, 3.88, 20.05], [-3.88, 5.82, 22.54], [-1.94, 3.88, 22.65], [-1.94, 3.88, 24.48], [-3.88, 3.88, 25.08], [-1.94, 5.82, 25.09], [-3.87, 5.81, 25.79], [-3.85, 5.79, 27.58], [-1.92, 3.86, 27.91], [0.01, 1.94, 7.13], [-5.81, 3.88, 7.29], [-5.81, 3.88, 9.11], [-0.0, 0.0, 9.77], [1.93, 1.94, 9.77], [-0.0, 1.94, 10.42], [-0.0, 1.94, 12.25], [-5.82, 3.88, 12.36], [-0.0, 1.94, 14.85], [-5.82, 3.88, 14.96], [-5.82, 3.88, 16.78], [0.0, 0.0, 17.45], [1.94, 1.94, 17.45], [-0.0, 1.94, 18.12], [-0.0, 1.94, 19.95], [-5.82, 3.88, 20.05], [-0.0, 1.94, 22.54], [-5.82, 3.88, 22.65], [-5.82, 3.88, 24.48], [-0.0, 0.01, 25.13], [1.94, 1.95, 25.13], [-0.0, 1.95, 25.81], [-0.01, 1.96, 27.61], [-5.85, 3.91, 27.88], [-3.87, 1.94, 7.13], [1.94, 3.88, 7.29], [1.94, 3.88, 9.11], [-0.0, 3.88, 9.77], [-1.94, 1.94, 9.77], [-3.88, 1.94, 10.42], [-0.0, 5.82, 12.25], [1.94, 3.88, 12.36], [-0.0, 5.82, 14.85], [1.94, 3.88, 14.96], [1.94, 3.88, 16.78], [-0.0, 3.88, 17.45], [-1.94, 1.94, 17.45], [-0.0, 5.82, 18.12], [-0.0, 5.82, 19.95], [1.94, 3.88, 20.05], [-0.0, 5.82, 22.54], [1.94, 3.88, 22.65], [1.94, 3.88, 24.49], [0.0, 3.88, 25.11], [-1.94, 1.94, 25.12], [-3.88, 1.95, 25.78], [-3.89, 1.97, 27.57], [1.95, 3.86, 27.87], [0.32, 5.53, 40.87], [-2.11, 6.01, 40.87], [-5.01, 3.1, 38.86], [-0.65, 4.56, 38.86], [0.32, 5.53, 36.86], [-2.11, 6.01, 36.86], [-5.01, 3.1, 34.86], [-0.65, 4.56, 34.86], [0.32, 5.53, 32.86], [-2.11, 6.01, 32.86], [-5.01, 3.1, 30.85], [-0.65, 4.56, 30.85], [-4.53, 6.5, 40.87], [0.8, 3.1, 40.87], [1.77, 4.07, 38.86], [-5.5, 5.53, 38.86], [-4.53, 6.5, 36.86], [0.8, 3.1, 36.86], [1.77, 4.07, 34.86], [-5.5, 5.53, 34.86], [-4.53, 6.5, 32.86], [0.8, 3.1, 32.86], [1.77, 4.07, 30.85], [-5.5, 5.53, 30.85], [-1.62, 3.59, 40.87], [-4.04, 4.07, 40.87], [-3.08, 5.04, 38.86], [-2.59, 2.62, 38.86], [-1.62, 3.59, 36.86], [-4.04, 4.07, 36.86], [-3.08, 5.04, 34.86], [-2.59, 2.62, 34.86], [-1.62, 3.59, 32.86], [-4.04, 4.07, 32.86], [-3.08, 5.04, 30.85], [-2.59, 2.62, 30.85], [-6.47, 4.56, 40.87], [-1.14, 1.16, 40.87], [-0.17, 2.13, 38.86], [-3.56, 7.46, 38.86], [-6.47, 4.56, 36.86], [-1.14, 1.16, 36.86], [-0.17, 2.13, 34.86], [-3.56, 7.46, 34.86], [-6.47, 4.56, 32.86], [-1.14, 1.16, 32.86], [-0.17, 2.13, 30.85], [-3.56, 7.46, 30.85]], "relaxed_positions_A": [[-3.87, 5.82, 7.13], [-1.93, 3.88, 7.29], [-1.94, 3.88, 9.11], [-3.88, 3.88, 9.77], [-1.94, 5.82, 9.77], [-3.88, 5.82, 10.42], [-3.88, 5.82, 12.25], [-1.94, 3.88, 12.36], [-3.88, 5.82, 14.85], [-1.94, 3.88, 14.96], [-1.94, 3.88, 16.78], [-3.88, 3.88, 17.45], [-1.94, 5.82, 17.45], [-3.88, 5.82, 18.12], [-3.88, 5.82, 19.95], [-1.94, 3.88, 20.05], [-3.88, 5.82, 22.54], [-1.94, 3.88, 22.65], [-1.94, 3.88, 24.46], [-3.88, 3.88, 25.09], [-1.94, 5.81, 25.08], [-3.87, 5.81, 25.79], [-3.82, 5.76, 27.57], [-1.97, 3.9, 27.64], [0.01, 1.94, 7.13], [-5.81, 3.88, 7.29], [-5.81, 3.88, 9.11], [-0.0, 0.0, 9.77], [1.93, 1.94, 9.77], [-0.0, 1.94, 10.42], [0.0, 1.94, 12.25], [-5.82, 3.88, 12.36], [0.0, 1.94, 14.85], [-5.82, 3.88, 14.96], [-5.82, 3.88, 16.78], [0.0, 0.0, 17.45], [1.94, 1.94, 17.45], [0.0, 1.94, 18.12], [0.0, 1.94, 19.95], [-5.82, 3.88, 20.05], [0.0, 1.94, 22.54], [-5.82, 3.88, 22.65], [-5.82, 3.88, 24.47], [-0.0, 0.02, 25.17], [1.92, 1.94, 25.17], [0.0, 1.94, 25.84], [-0.02, 1.97, 27.74], [-5.78, 3.84, 27.71], [-3.87, 1.94, 7.13], [1.94, 3.88, 7.29], [1.94, 3.88, 9.11], [-0.0, 3.88, 9.77], [-1.94, 1.94, 9.77], [-3.88, 1.94, 10.42], [0.0, 5.82, 12.25], [1.94, 3.88, 12.36], [0.0, 5.82, 14.85], [1.94, 3.88, 14.96], [1.94, 3.88, 16.78], [0.0, 3.88, 17.45], [-1.94, 1.94, 17.45], [0.0, 5.82, 18.12], [0.0, 5.82, 19.95], [1.94, 3.88, 20.05], [0.0, 5.82, 22.54], [1.94, 3.88, 22.65], [1.94, 3.88, 24.48], [0.0, 3.85, 25.15], [-1.92, 1.93, 25.15], [-3.88, 1.93, 25.77], [-3.9, 1.95, 27.55], [1.95, 3.87, 27.72], [0.3, 5.53, 40.44], [-2.12, 6.02, 40.44], [-5.03, 3.11, 38.44], [-0.67, 4.56, 38.44], [0.3, 5.53, 36.43], [-2.12, 6.02, 36.43], [-5.03, 3.11, 34.42], [-0.67, 4.56, 34.42], [0.31, 5.53, 32.4], [-2.13, 6.0, 32.42], [-5.0, 3.08, 30.51], [-0.63, 4.55, 30.43], [-4.54, 6.5, 40.44], [0.79, 3.11, 40.44], [1.76, 4.08, 38.44], [-5.51, 5.53, 38.44], [-4.54, 6.5, 36.43], [0.79, 3.11, 36.43], [1.76, 4.08, 34.4], [-5.51, 5.53, 34.44], [-4.55, 6.5, 32.42], [0.76, 3.09, 32.43], [1.77, 4.07, 30.58], [-5.54, 5.54, 30.51], [-1.64, 3.59, 40.44], [-4.06, 4.08, 40.44], [-3.09, 5.05, 38.44], [-2.61, 2.63, 38.44], [-1.64, 3.59, 36.43], [-4.06, 4.08, 36.43], [-3.08, 5.04, 34.43], [-2.6, 2.63, 34.42], [-1.63, 3.59, 32.35], [-4.05, 4.09, 32.42], [-3.17, 5.12, 30.31], [-2.59, 2.59, 30.44], [-6.48, 4.56, 40.44], [-1.15, 1.17, 40.44], [-0.18, 2.14, 38.44], [-3.58, 7.47, 38.44], [-6.48, 4.56, 36.43], [-1.15, 1.17, 36.43], [-0.18, 2.14, 34.43], [-3.57, 7.47, 34.44], [-6.49, 4.57, 32.41], [-1.13, 1.2, 32.43], [-0.12, 2.08, 29.7], [-3.58, 7.5, 30.51]], "largest_force_eV_per_A": 0.07}, "run_times": ["structure search with the learned potential PET-MAD and D3 (120 atoms): 125 s on 16 vCPUs (AMD EPYC).", "r²SCAN+rVV10 potentials and edges of a bulk crystal in our DFT code (8 atoms): 14 s on 16 vCPUs (AMD EPYC).", "HSE06 band edges of a bulk crystal in our DFT code (8 atoms): 4 s on 16 vCPUs (AMD EPYC).", "r²SCAN+rVV10 relaxation of a slab in our DFT code, 4 runs (48 to 120 atoms): 67 to 2,407 s each on 16 vCPUs (AMD EPYC).", "r²SCAN+rVV10 single point of a slab in our DFT code (120 atoms): 400 s on 60 vCPUs (AMD EPYC).", "r²SCAN+rVV10 single point of a slab in our DFT code, 2 runs (48 to 72 atoms): 64 to 98 s each on 16 vCPUs (AMD EPYC)."]}